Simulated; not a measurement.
{"material": "P6₃/mmc Ti(0001) on Pn-3m Cu₂O(111)", "family": "metals on semiconductors and insulators", "design": {"substrate": "Cu2O", "film": "Ti", "fit": 1}, "method": "One abrupt interface between two stoichiometric slabs in vacuum, at 0 K, with the film strained to the substrate. Indices are on the axes of each space group's standard setting. Each crystal was relaxed beforehand in r²SCAN+rVV10 in VASP. The learned potential PET-MAD ranked its faces and endings, and with D3 chose the arrangement, and but for magnetic metals and some other magnets set the film's thinning and inner displacements and each slab's far face, which DFT holds as they are. r²SCAN+rVV10 in our DFT code (PAW, 480 eV, dipole correction) relaxed up to 6 Å on each side of the interface, and the same atoms of each slab alone, for up to three pairs of endings. The values are those of the pair with the highest work of separation less the cost of its two cuts, which is the potential's less what the bare slabs gain in DFT. Band edges are those of the unstrained bulk crystals in HSE06, plus any spin–orbit shift from r²SCAN in VASP, lined up by the atoms' potentials in each slab's middle, and followed to the interface along any field there.", "check_against_measurements": {"summary": "The barriers were compared with published measurements on 249 pairs, whatever face was measured and with a pair's two barriers related by its measured gap, and were 0.45 eV off for electrons and 0.53 for holes (root mean square), with the largest misses on wide gaps. Their differences between two substrates under one metal beat predicting none, though for electrons only narrowly without the gaps of over 5 eV, but those between two metals on one substrate didn't: they were 0.44 eV off against 0.38, though 70% of those measured at 0.2 eV or more had the right sign. The works were compared with those of 62 pairs, mostly from liquid drops on ceramics or glass and then raised by 28% (the median by which the solid metals' calculated surface energies exceed their liquids' measured surface tensions), and were 0.76 J/m² too high on average, most of all on nitrides, SiC and diamond, and their differences were worse than predicting none (1.04 against 0.54 J/m²). The dipole is unchecked. Where two metals' barriers were calculated to differ by 0.65 eV or more, the measured difference was typically a third of that, so a ranking of metals is the calculation's, and may not hold in real contacts. The 25 electron barriers that were calculated at 0.6 eV or less, with 1.5 eV or more for holes, were 0.5 eV too low on average. About a fifth of the library was added after this comparison: most of its magnets, ordered alloys and semimetals, every crystal of over 24 atoms, and those with Pr, Nd or a noble gas. Eleven electron barriers with those metals, seven of them Cr's, were then 0.77 eV off, or 0.43 without Cr on BN, which was 2.2 eV too low. Three more were stopped unfinished.", "properties": {"electron barrier": {"bar": "missed, with an error in a change of substrate of 0.63 eV, against a bar of 0.40 and 1.31 for predicting no change", "least_change_taken_as_resolved": "0.65 eV"}, "hole barrier": {"bar": "missed, with an error in a change of substrate of 0.80 eV, against a bar of 0.40 and 1.71 for predicting no change", "least_change_taken_as_resolved": "0.8 eV"}}, "failed": {"a barrier's change between two metals on one substrate": "an error of 0.44 eV, against a bar of 0.40 and 0.38 for predicting no change", "work of separation": "an error in a change of 1.04 J/m², against a bar of 0.45 and 0.54 for predicting no change"}}, "warnings": ["Nothing tests whether the two crystals would react, or whether this interface could be grown. Other faces, endings or oxygen contents can give very different values."], "caution": "Some of these results are doubtful; see the notes after them.", "substrate": {"formula": "Cu2O", "space_group": "Pn-3m", "lattice_lengths_A": [4.24, 4.24, 4.24], "face": "(111)", "cells_in_the_ending": 1, "outer_planes_before_relaxing": "O, Cu₄ at 0.6 Å, O at 1.2 Å, O at 2.4 Å", "hse06_gap_eV": 1.95, "r2scan_rvv10_gap_without_spin_orbit_coupling_eV": 0.79, "spin_orbit_coupling_included": true, "bare_ionisation_energy_eV": 5.73, "bare_electron_affinity_eV": 3.78}, "film": {"formula": "Ti", "space_group": "P6_3/mmc", "lattice_lengths_A": [2.93, 2.93, 4.638], "face": "(0001)", "cells_in_the_ending": 1, "outer_planes_before_relaxing": "Ti, Ti at 2.3 Å", "note": "The lattice lengths are the unstrained crystal's, and the bare levels the strained film's.", "bare_work_function_eV": 4.56}, "fit": "4 cells of Ti(0001) on 1 of Cu₂O(111), with [1-210] along [10-1], in 31.1 Å² and 74 atoms; the film is strained by +2.3% and +2.3% in the plane and −1.4% along its normal", "values": {"electron_barrier_eV": 0.66, "hole_barrier_eV": 1.29, "work_of_separation_J_per_m2": 5.6, "shortest_distance_across_A": 1.91, "interface_dipole_eV": 0.12}, "standard_errors": {}, "definitions": {"electron_barrier_eV": "The substrate's conduction edge less the Fermi level.", "hole_barrier_eV": "The Fermi level less the substrate's valence edge.", "work_of_separation_J_per_m2": "The energy to part the interface into two relaxed slabs, with the film still strained.", "shortest_distance_across_A": "The shortest distance between an atom of the substrate and one of the film.", "interface_dipole_eV": "How far joining raises the film's levels against the substrate's, from where a common vacuum level puts them."}, "search": ["the learned potential PET-MAD, with D3's dispersion, relaxed 32 placings, and has a work of separation of 6.00 J/m² for this one", "Cu₂O ends, before relaxing and in one cell of its face, in O, Cu₄ at 0.6 Å, O at 1.2 Å, O at 2.4 Å", "Ti ends, before relaxing and in one cell of its face, in Ti, Ti at 2.3 Å"], "other_endings": [], "bonding": "shortest distance across 1.91 Å (Ti–O, the film's atom first); contacts within 1.17 times their covalent radii and 0.7 Å of both atoms' shortest: Ti–O 19.3 per nm² at 1.91–1.99 Å, Ti–Cu 3.2 per nm² at 2.65 Å", "structure": {"cell_A": [[5.996, 0.0, 0.0], [-2.998, 5.193, 0.0], [0.0, 0.0, 44.8]], "symbols": "O Cu Cu Cu Cu O O Cu Cu Cu Cu O O Cu Cu Cu Cu O O Cu Cu Cu Cu O O Cu Cu Cu Cu O O Cu Cu Cu Cu O O Cu Cu Cu Cu O O Cu Cu Cu Cu O O Cu Cu Cu Cu O Ti Ti Ti Ti Ti Ti Ti Ti Ti Ti Ti Ti Ti Ti Ti Ti Ti Ti Ti Ti", "substrate_atoms": 54, "positions_from_the_learned_potential_A": [[3.0, 1.24, 6.88], [0.07, 2.38, 7.77], [4.49, 0.47, 7.55], [1.52, 0.44, 7.54], [2.97, 2.92, 7.55], [3.0, 4.71, 8.04], [-0.02, 3.45, 9.33], [3.0, 4.97, 9.88], [1.47, 2.62, 10.0], [-1.5, 2.6, 9.99], [-0.01, 5.18, 9.91], [2.99, 1.71, 10.52], [0.0, 0.0, 11.71], [3.0, 1.73, 12.33], [-1.5, 4.33, 12.33], [1.5, 4.33, 12.33], [-0.0, 1.73, 12.33], [-0.0, 3.46, 12.94], [3.0, 1.73, 14.16], [-0.0, 3.46, 14.77], [4.5, 0.87, 14.77], [1.5, 0.87, 14.77], [3.0, 3.46, 14.77], [0.0, 0.0, 15.39], [0.0, 3.46, 16.61], [0.0, 0.0, 17.22], [1.5, 2.6, 17.22], [-1.5, 2.6, 17.22], [3.0, -0.0, 17.22], [3.0, 1.73, 17.83], [0.0, 0.0, 19.06], [3.0, 1.73, 19.67], [-1.5, 4.33, 19.67], [1.5, 4.33, 19.67], [0.0, 1.73, 19.67], [0.0, 3.46, 20.28], [3.0, 1.73, 21.5], [0.0, 3.46, 22.12], [4.5, 0.87, 22.12], [1.5, 0.87, 22.12], [3.0, 3.46, 22.12], [2.99, 5.19, 22.68], [0.04, 3.51, 23.95], [-2.7, 5.19, 24.55], [1.47, 2.48, 24.54], [-1.46, 2.62, 24.55], [2.96, 0.08, 24.62], [3.05, 1.82, 25.3], [1.58, 1.65, 27.92], [2.79, 3.53, 26.41], [1.36, 0.06, 26.68], [4.89, 0.61, 26.31], [0.34, 3.94, 26.78], [4.56, 1.65, 27.92], [-1.41, 3.3, 37.92], [-1.41, 5.04, 35.78], [-1.41, 3.31, 33.45], [-1.42, 5.05, 31.15], [-1.42, 3.31, 28.88], [3.08, 0.7, 37.92], [3.09, 2.44, 35.78], [3.09, 0.71, 33.45], [3.09, 2.43, 31.13], [3.07, 0.74, 28.8], [1.58, 3.3, 37.92], [1.59, 5.04, 35.78], [1.59, 3.31, 33.45], [1.58, 5.05, 31.17], [1.59, 3.27, 28.96], [0.08, 0.7, 37.92], [0.09, 2.44, 35.78], [0.09, 0.71, 33.45], [0.07, 2.46, 31.14], [0.07, 0.79, 28.88]], "relaxed_positions_A": [[3.0, 1.24, 6.88], [0.07, 2.38, 7.77], [4.49, 0.47, 7.55], [1.52, 0.44, 7.54], [2.97, 2.92, 7.55], [3.0, 4.71, 8.04], [-0.02, 3.45, 9.33], [3.0, 4.97, 9.88], [1.47, 2.62, 10.0], [-1.5, 2.6, 9.99], [-0.01, 5.18, 9.91], [2.99, 1.71, 10.52], [0.0, 0.0, 11.71], [3.0, 1.73, 12.33], [-1.5, 4.33, 12.33], [1.5, 4.33, 12.33], [0.0, 1.73, 12.33], [0.0, 3.46, 12.94], [3.0, 1.73, 14.16], [0.0, 3.46, 14.77], [4.5, 0.87, 14.77], [1.5, 0.87, 14.77], [3.0, 3.46, 14.77], [0.0, 0.0, 15.39], [0.0, 3.46, 16.61], [0.0, 0.0, 17.22], [1.5, 2.6, 17.22], [-1.5, 2.6, 17.22], [3.0, 0.0, 17.22], [3.0, 1.73, 17.83], [0.0, 0.0, 19.06], [3.0, 1.73, 19.67], [-1.5, 4.33, 19.67], [1.5, 4.33, 19.67], [0.0, 1.73, 19.67], [0.0, 3.46, 20.28], [3.0, 1.73, 21.5], [0.0, 3.46, 22.12], [4.5, 0.87, 22.12], [1.5, 0.87, 22.12], [3.0, 3.46, 22.12], [2.99, 5.19, 22.68], [0.07, 3.55, 23.94], [-2.7, 5.21, 24.55], [1.46, 2.49, 24.61], [-1.44, 2.72, 24.63], [3.0, 0.13, 24.62], [3.07, 1.87, 25.32], [1.57, 1.64, 27.93], [2.79, 3.59, 26.49], [1.39, 0.1, 26.63], [4.87, 0.61, 26.31], [0.33, 3.93, 26.79], [4.57, 1.66, 27.92], [-1.42, 3.25, 37.91], [-1.41, 4.99, 35.77], [-1.42, 3.26, 33.44], [-1.42, 5.02, 31.16], [-1.44, 3.28, 28.94], [3.07, 0.65, 37.91], [3.08, 2.39, 35.77], [3.08, 0.66, 33.44], [3.09, 2.36, 31.19], [3.07, 0.72, 28.79], [1.57, 3.25, 37.91], [1.58, 4.99, 35.77], [1.58, 3.26, 33.44], [1.57, 5.02, 31.15], [1.59, 3.24, 29.0], [0.08, 0.65, 37.91], [0.08, 2.39, 35.77], [0.08, 0.66, 33.44], [0.06, 2.39, 31.19], [0.06, 0.73, 28.84]], "largest_force_eV_per_A": 0.035}, "notes_on_the_results": {"known_limit": "The crystals have begun to react or mix, which the values include, where atoms have lost at least half of their shortest bonds to their own crystal and are bonded to the other: 2 O of Cu₂O (from Cu to Ti) and 3 Cu of Cu₂O (from O to Ti). Against measurements of liquid metals on crystals with a gap, this method's works of separation did worse than predicting no change. They are those of ideal, clean faces, and can be many times the measured ones, above all on diamond, SiC and nitrides.", "warnings": ["The joined cell has rearranged, moving an atom of O in Cu₂O by 3.8 Å, and another search could end elsewhere."]}, "run_times": ["structure search with the learned potential PET-MAD and D3 (74 atoms): 239 s on 16 vCPUs (AMD EPYC).", "r²SCAN+rVV10 potentials and edges of a bulk crystal in our DFT code (6 atoms): 6 s on 16 vCPUs (AMD EPYC).", "HSE06 band edges of a bulk crystal in our DFT code (6 atoms): 9 s on 16 vCPUs (AMD EPYC).", "r²SCAN+rVV10 relaxation of a slab in our DFT code, 3 runs (20 to 74 atoms): 23 to 360 s each on 16 vCPUs (AMD EPYC, Intel Xeon).", "r²SCAN+rVV10 single point of a slab in our DFT code, 3 runs (20 to 74 atoms): 17 to 243 s each on 16 vCPUs (AMD EPYC)."]}